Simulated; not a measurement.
{"property": "how strain changes a point defect's energies", "host": "β-Si3N4", "formula": "Si3N4", "defect": "Al on a site of Si paired with B on a site of Si", "symbol": "Al_Si–B_Si", "method": "Plane-wave PAW DFT, in a supercell of 168 sites with one k-point away from Γ, Gaussian smearing of 0.01 eV and no symmetry, at 0 K and without vibrations, dispersion or spin–orbit coupling. Each charge starts from its own lowest site, structure and spin, which a search of many sites, rebonded shapes and random moves had found in r²SCAN and HSE06, without strain and with an older build. HSE06 relaxed the atoms to 0.005 eV/Å without strain, and to 0.01 at each strain of the series. DD-r²SCAN and r²SCAN each moved the atoms again, without strain. Each method has its own lattice and elastic constants, and its cutoff's middle is 510 eV in HSE06, 570 eV in DD-r²SCAN and 570 eV in r²SCAN. DD-r²SCAN is a dielectric-dependent global hybrid on r²SCAN, whose 24.8% of exact exchange is the inverse of r²SCAN's optical permittivity. Each relaxed cell was searched for lower electronic states, with an open shell's net spin held. A strained one starts from the unstrained structure and magnetic order, so another form may come lower under strain. Dipoles come from the stress less the perfect supercell's, averaged over the defect's own symmetry. Charged formation energies have Kumagai and Oba's correction, with r²SCAN's static permittivity and its slope in the strain. Their dipoles take the band edge's own slope, in place of the program's estimated offset.", "known_error": "Against measurements, and as a share of their mean size, HSE06 missed the volumes of 12 dopants in Si, Ge, GaAs and diamond by 20% on average, the pressure shifts of 16 levels in Si, Ge, GaAs and InP by 19%, and the traceless dipoles of 6 defects in Si and diamond by 26%, with every clear sign right. Most of those levels' shifts are largely the band's own. No other host was checked, and so no oxide or nitride.", "definitions": "Strain and stress are positive in tension. The conventional cell's a lies along x and its b in the plane of x and y, and tensors are listed as xx, yy, zz, yz, xz and xy. The elastic dipole is minus the formation energy's slope in the strain, with the atoms' chemical potentials fixed. The relaxation volume is that energy's slope in the pressure, where 1 Å³ is 6.24 meV/GPa. It's the crystal's change of volume at a fixed number of sites. An atom's listed neighbours are only its nearest, and may leave out bonds that are over about a tenth longer. A charged defect's values depend on where its electrons go, and have the Fermi level tied to the valence band's top unless they name the conduction band. Where a strain splits either edge, dipoles and slopes take its mean, while the series takes the highest valence state and the lowest conduction one. Under biaxial strain the crystal is a film on the named plane with a free face, and under uniaxial stress a bar along the named direction with free sides, both by linear elasticity. Slopes are for the printed orientation under each equivalent plane or direction. The series takes at each sign the one that lowers the energy most, as if the defect could turn. Each charge is oriented and turned by itself, so the difference of two charges' printed slopes needn't be a level's. The values hold only for the printed form and its copies under the host's symmetry. Any form on an unlike site or along an unlike bond wasn't strained, though it can lie close in energy and have slopes of the other sign.", "notes": ["At the charge -2: In the search this pair lay above its separated parts at every Fermi level, so it isn't bound, and would last only while they can't move.", "By the search it can also take the charge +1, at which it wasn't strained.", "All the methods share a supercell and k-point that needn't have the host's symmetry. Where an unpaired electron has nearly equal orbitals to choose from, that can pick one or turn the dipole."], "host_crystal": {"space_group": "P6_3/m", "a_b_c_Å": {"HSE06": [7.598, 7.598, 2.903], "DD-r²SCAN": [7.566, 7.566, 2.892], "r²SCAN": [7.605, 7.605, 2.906]}, "volume_per_atom_Å3": {"HSE06": 10.36, "DD-r²SCAN": 10.24, "r²SCAN": 10.4}, "bulk_modulus_GPa": {"HSE06": 257, "DD-r²SCAN": 269, "r²SCAN": 254}, "elastic_constants_in_HSE06_GPa": {"C11": 439, "C12": 199, "C13": 116, "C33": 571, "C44": 109, "C66": 120}, "band_gap_eV": {"HSE06": 5.78, "DD-r²SCAN": 7.01, "r²SCAN": 4.99}, "gap_under_pressure_meV_per_GPa": {"HSE06": 13.8, "DD-r²SCAN": 14.1, "r²SCAN": 14.4}, "dipole_to_add_per_unit_charge_for_the_conduction_band_in_HSE06_eV": [-4.3, -4.3, 21.1, 0.0, 0.0, 0.0]}, "states": [{"charge": 0, "net_spin_μB": 0, "structure_in_HSE06": {"point_group_within_0.1_Å": "1", "in_words": "One Al has 4 N at 1.81 to 2.00 Å, and lies 0.20 Å from a site of Si, which in the perfect crystal has 4 neighbours at a mean 1.73 Å. One B has 3 N at 1.45 to 1.50 Å, and lies 0.69 Å from a site of Si, which in the perfect crystal has 4 neighbours at a mean 1.73 Å. The host's other largest moves are N by 0.75 Å, N by 0.66 Å and N by 0.36 Å.", "nearest_atoms_Å": ["Al 0.27 -0.14 -1.38", "B -0.27 0.14 1.38", "N 0.07 0.82 0.15", "N -1.09 -1.10 1.35", "N 0.10 0.74 2.70", "N -1.12 -1.29 -1.55", "N 0.34 0.77 -3.00", "N 1.82 -1.31 -0.92", "N 1.90 -1.39 0.63"]}, "Bader_charges_and_volumes_in_HSE06": "Al +2.50 e and 3.8 Å³; B +2.29 e and 2.0 Å³; the perfect host's N -2.39 e and 15.7 Å³; the perfect host's Si +3.19 e and 3.2 Å³", "elastic_dipole_eV": {"HSE06": [7.1, 6.6, -17.2, 1.1, -3.3, -6.4], "DD-r²SCAN": [7.3, 7.0, -17.9, 1.2, -3.4, -6.5], "r²SCAN": [7.4, 7.1, -17.2, 1.1, -3.2, -6.3]}, "relaxation_volume_Å3": {"HSE06": -0.4, "DD-r²SCAN": -0.3, "r²SCAN": -0.2}, "slopes_of_the_formation_energy": {"meV_per_%_of_biaxial_strain": {"(0 0 1)": {"HSE06": -207, "DD-r²SCAN": -215, "r²SCAN": -213}}, "meV_per_%_of_strain_under_uniaxial_stress": {"[1 0 0]": {"HSE06": -64, "DD-r²SCAN": -64, "r²SCAN": -64}, "[1 1 0]": {"HSE06": 21, "DD-r²SCAN": 20, "r²SCAN": 17}, "[0 1 0]": {"HSE06": -136, "DD-r²SCAN": -141, "r²SCAN": -138}}}}, {"charge": -1, "net_spin_μB": 1, "structure_in_HSE06": {"point_group_within_0.04_Å": "m", "in_words": "One Al has 4 N at 1.82 to 1.90 Å, and lies on a site of Si, which in the perfect crystal has 4 neighbours at a mean 1.73 Å. One B has 4 N at 1.59 to 1.62 Å, and lies on a site of Si, which in the perfect crystal has 4 neighbours at a mean 1.73 Å. The largest moments, in μB, are 0.66 on N.", "nearest_atoms_Å": ["Al -1.50 0.19 0.00", "B 1.50 -0.19 0.00", "N 2.23 -0.64 -1.34", "N 2.23 -0.64 1.34", "N 1.25 1.39 0.00", "N 0.05 -0.92 0.00", "N -1.57 1.14 -1.55", "N -1.57 1.14 1.54", "N -2.96 -0.93 0.00"]}, "Bader_charges_and_volumes_in_HSE06": "Al +2.51 e and 3.6 Å³; B +2.26 e and 1.7 Å³", "elastic_dipole_eV": {"HSE06": [-4.1, -0.9, -5.8, 0.0, 0.0, -0.5], "DD-r²SCAN": [-3.9, -0.6, -5.5, 0.0, 0.0, -0.4], "r²SCAN": [-3.8, -0.6, -5.9, 0.0, 0.0, -0.5]}, "relaxation_volume_Å3": {"HSE06": -2.2, "DD-r²SCAN": -1.9, "r²SCAN": -2.1}, "relaxation_volume_with_the_Fermi_level_at_the_conduction_band_Å3": {"HSE06": -4.4, "DD-r²SCAN": -4.2, "r²SCAN": -4.4}, "slopes_of_the_formation_energy": {"meV_per_%_of_biaxial_strain": {"(0 0 1)": {"HSE06": 26, "DD-r²SCAN": 23, "r²SCAN": 20}}, "meV_per_%_of_strain_under_uniaxial_stress": {"[1 0 0]": {"HSE06": 30, "DD-r²SCAN": 30, "r²SCAN": 29}, "[1 1 0]": {"HSE06": 2, "DD-r²SCAN": 0, "r²SCAN": 1}, "[0 1 0]": {"HSE06": -10, "DD-r²SCAN": -10, "r²SCAN": -12}}}}, {"charge": -2, "net_spin_μB": 0, "structure_in_HSE06": {"point_group_within_0.1_Å": "m", "in_words": "One Al has 4 N at 1.81 to 1.87 Å, and lies on a site of Si, which in the perfect crystal has 4 neighbours at a mean 1.73 Å. One B has 4 N at 1.52 to 1.65 Å, and lies on a site of Si, which in the perfect crystal has 4 neighbours at a mean 1.73 Å.", "nearest_atoms_Å": ["Al -1.42 0.20 0.00", "B 1.42 -0.20 0.00", "N 0.05 -0.87 0.00", "N 2.23 -0.59 -1.36", "N 2.23 -0.59 1.36", "N 1.23 1.44 0.00", "N -1.57 1.19 -1.55", "N -1.57 1.19 1.55", "N -2.96 -0.87 0.00"]}, "Bader_charges_and_volumes_in_HSE06": "Al +2.51 e and 3.6 Å³; B +2.26 e and 1.7 Å³", "elastic_dipole_eV": {"HSE06": [-5.3, -2.8, -1.3, 0.0, 0.0, -1.0], "DD-r²SCAN": [-5.2, -2.6, -1.0, 0.0, 0.0, -1.0], "r²SCAN": [-4.9, -2.3, -1.0, 0.0, 0.0, -1.0]}, "relaxation_volume_Å3": {"HSE06": -2.0, "DD-r²SCAN": -1.8, "r²SCAN": -1.8}, "relaxation_volume_with_the_Fermi_level_at_the_conduction_band_Å3": {"HSE06": -6.4, "DD-r²SCAN": -6.3, "r²SCAN": -6.4}, "slopes_of_the_formation_energy": {"meV_per_%_of_biaxial_strain": {"(0 0 1)": {"HSE06": 76, "DD-r²SCAN": 75, "r²SCAN": 68}}, "meV_per_%_of_strain_under_uniaxial_stress": {"[1 0 0]": {"HSE06": 40, "DD-r²SCAN": 40, "r²SCAN": 37}, "[1 1 0]": {"HSE06": 25, "DD-r²SCAN": 25, "r²SCAN": 23}, "[0 1 0]": {"HSE06": 1, "DD-r²SCAN": -1, "r²SCAN": -2}}}}], "levels": [{"transition": "(0/-1)", "notes": ["These charges' lowest forms are different centres, on unlike sites, along unlike axes or with their parts exchanged. So this level and its shifts hold only if the defect can move from one to the other."], "above_the_valence_band_eV": {"HSE06": 1.04, "DD-r²SCAN": 1.32, "r²SCAN": 0.18}, "growth_of_its_distance_from_the_valence_band_meV_per_GPa": {"HSE06": -11, "DD-r²SCAN": -10, "r²SCAN": -12}, "growth_of_its_distance_from_the_conduction_band_meV_per_GPa": {"HSE06": 25, "DD-r²SCAN": 24, "r²SCAN": 26}}, {"transition": "(-1/-2)", "above_the_valence_band_eV": {"HSE06": 1.74, "DD-r²SCAN": 2.36, "r²SCAN": 1.21}, "growth_of_its_distance_from_the_valence_band_meV_per_GPa": {"HSE06": 1, "DD-r²SCAN": 1, "r²SCAN": 2}, "growth_of_its_distance_from_the_conduction_band_meV_per_GPa": {"HSE06": 13, "DD-r²SCAN": 13, "r²SCAN": 12}}], "agreement_of_the_methods": "Each of the defect's volumes and slopes has 3 methods. Of the 17 that aren't close to zero, they agree on every sign, and their range is a median 9% of the largest size. They agree on the order of the charges' volumes.", "series_in_HSE06": {"hydrostatic_pressure": {"volume_change_%": [-1.5, 0.0, 1.5], "pressure_GPa": [3.96, 0.0, -3.74], "band_gap_eV": [5.837, 5.784, 5.731], "charge_0": {"change_in_formation_energy_meV": [-16, 0, 2], "mean_distance_from_Al_to_its_4_nearest_N_Å": [1.858, 1.87, 1.882], "mean_distance_from_B_to_its_3_nearest_N_Å": [1.471, 1.477, 1.484]}, "charge_-1": {"change_in_formation_energy_meV": [-56, 0, 48], "mean_distance_from_Al_to_its_4_nearest_N_Å": [1.834, 1.844, 1.855], "mean_distance_from_B_to_its_4_nearest_N_Å": [1.591, 1.601, 1.611]}, "charge_-2": {"change_in_formation_energy_meV": [-51, 0, 43], "mean_distance_from_Al_to_its_4_nearest_N_Å": [1.832, 1.842, 1.853], "mean_distance_from_B_to_its_4_nearest_N_Å": [1.598, 1.609, 1.619]}, "(0/-1)_between_different_centres_above_the_valence_band_eV": [0.997, 1.037, 1.083], "(-1/-2)_above_the_valence_band_eV": [1.747, 1.742, 1.737]}, "biaxial_strain_on_(0 0 1)": {"strain_%": [-2.0, -1.0, 0.0, 1.0, 2.0], "stress_GPa": [-12.24, -6.02, 0.0, 5.8, 11.34], "volume_change_per_unit_strain": 1.59, "band_gap_eV": [5.433, 5.61, 5.784, 5.918, 5.763], "rise_of_the_valence_top_beyond_its_mean_slope_meV": [2, 1, 0, 1, 4], "charge_0": {"change_in_formation_energy_meV": [318, 184, 0, -230, -503], "mean_distance_from_Al_to_its_4_nearest_N_Å": [1.85, 1.86, 1.87, 1.881, 1.893], "mean_distance_from_B_to_its_3_nearest_N_Å": [1.468, 1.473, 1.477, 1.482, 1.487]}, "charge_-1": {"change_in_formation_energy_meV": [-101, -38, 0, 14, 0], "mean_distance_from_Al_to_its_4_nearest_N_Å": [1.824, 1.834, 1.844, 1.855, 1.866], "mean_distance_from_B_to_its_4_nearest_N_Å": [1.58, 1.59, 1.601, 1.612, 1.624]}, "charge_-2": {"change_in_formation_energy_meV": [-190, -85, 0, 65, 104], "mean_distance_from_Al_to_its_4_nearest_N_Å": [1.821, 1.831, 1.842, 1.853, 1.865], "mean_distance_from_B_to_its_4_nearest_N_Å": [1.589, 1.599, 1.609, 1.62, 1.631]}, "(0/-1)_between_different_centres_above_the_valence_band_eV": [0.619, 0.815, 1.037, 1.281, 1.54], "(-1/-2)_above_the_valence_band_eV": [1.654, 1.696, 1.742, 1.793, 1.846]}, "uniaxial_stress_along_[1 0 0]_unless_another_is_named": {"strain_%": [-1.0, 0.0, 1.0], "stress_GPa": [-3.38, 0.0, 3.43], "volume_change_per_unit_strain": 0.46, "band_gap_eV": [5.732, 5.784, 5.831], "charge_0": {"direction": ["[1 1 0]", null, "[0 1 0]"], "change_in_formation_energy_meV": [-23, 0, -143], "mean_distance_from_Al_to_its_4_nearest_N_Å": [1.868, 1.87, 1.876], "mean_distance_from_B_to_its_3_nearest_N_Å": [1.473, 1.477, 1.478]}, "charge_-1": {"direction": ["[1 0 0]", null, "[0 1 0]"], "change_in_formation_energy_meV": [-36, 0, -14], "mean_distance_from_Al_to_its_4_nearest_N_Å": [1.843, 1.844, 1.849], "mean_distance_from_B_to_its_4_nearest_N_Å": [1.598, 1.601, 1.605]}, "charge_-2": {"direction": ["[1 0 0]", null, "[0 1 0]"], "change_in_formation_energy_meV": [-45, 0, -4], "mean_distance_from_Al_to_its_4_nearest_N_Å": [1.84, 1.842, 1.846], "mean_distance_from_B_to_its_4_nearest_N_Å": [1.606, 1.609, 1.613]}, "(0/-1)_between_different_centres_above_the_valence_band_eV": [1.025, 1.037, 1.167], "(-1/-2)_above_the_valence_band_eV": [1.733, 1.742, 1.752]}}, "run_times": ["HSE06 relaxation and search for lower states of the perfect supercell, in the DFT code (168 atoms): 25 s on one H200.", "HSE06 relaxation and search for lower states, in the DFT code, 3 runs (168 atoms): 25 to 31 s each on one H100.", "HSE06 relaxations and searches for lower states under strain of the perfect supercell, in the DFT code, 4 runs (168 atoms): 36 to 72 s each on one H200.", "HSE06 relaxations and searches for lower states under strain of the perfect supercell, in the DFT code (168 atoms): 38 s on one H100.", "HSE06 relaxations and searches for lower states under strain, in the DFT code, 3 runs (168 atoms): 136 to 143 s each on one H100.", "DD-r²SCAN relaxation and search for lower states of the perfect supercell, in the DFT code (168 atoms): 33 s on one H100.", "DD-r²SCAN relaxation and search for lower states, in the DFT code, 3 runs (168 atoms): 30 to 32 s each on one H100.", "r²SCAN relaxation and search for lower states of the perfect supercell, in the DFT code (168 atoms): 95 s on 8 vCPUs (AMD EPYC).", "r²SCAN relaxation and search for lower states, in the DFT code, 3 runs (168 atoms): 168 to 292 s each on 8 vCPUs (AMD EPYC 9755, Intel Xeon)."]}